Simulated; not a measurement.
{"material": "R-3m BaGeF₆(01-12) on P2/c MgWO₄(110)", "family": "junctions of semiconductors and insulators", "design": {"substrate": "MgWO4", "film": "BaGeF6", "fit": 1}, "method": "One abrupt interface between two stoichiometric slabs in vacuum, at 0 K, with the film strained to the substrate. Indices are on the axes of each space group's standard setting. Each crystal was relaxed beforehand in r²SCAN+rVV10 in VASP. The learned potential PET-MAD ranked its faces and endings, and with D3 chose the arrangement, and but for magnetic metals and some other magnets set the film's thinning and inner displacements and each slab's far face, which DFT holds as they are. r²SCAN+rVV10 in our DFT code (PAW, 480 eV, dipole correction) relaxed up to 6 Å on each side of the interface, and the same atoms of each slab alone, for up to three pairs of endings. The values are those of the pair with the highest work of separation less the cost of its two cuts, which is the potential's less what the bare slabs gain in DFT. Band edges are those of the unstrained bulk crystals in HSE06, plus any spin–orbit shift from r²SCAN in VASP, lined up by the atoms' potentials in each slab's middle, and followed to the interface along any field there.", "check_against_measurements": {"summary": "The valence offsets were compared with published measurements on 103 pairs, whatever face was measured, and the conduction offsets on 40, many of them derived from measured gaps. They were 0.91 and 0.93 eV off (root mean square). Half of the valence offsets were within 0.38 eV, but 19 missed by over 1 eV, and the worst by 3.9 eV. Sorted afterwards, those with a face that is said to be made neutral by a partly filled plane, or with a warning of a field, did no better than predicting no change, and those with a gap of over 6 eV were about 1.2 eV off. The work and the dipole are unchecked. About a fifth of the library was added after this comparison: most of its magnets, ordered alloys and semimetals, every crystal of over 24 atoms, and those with Pr, Nd or a noble gas.", "properties": {"valence offset": {"bar": "missed, with a mean error in a change of 0.92 eV, against a bar of 0.35 and 1.76 for predicting no change", "least_change_taken_as_resolved": "0.95 eV"}, "conduction offset": {"bar": "missed, with a mean error in a change of 0.70 eV, against a bar of 0.35 and 1.42 for predicting no change", "least_change_taken_as_resolved": "0.95 eV"}}}, "warnings": ["Nothing tests how far the two crystals would react in time, or whether this interface could be grown. Other faces, endings or oxygen contents can give very different values."], "caution": "Some of these results are doubtful; see the notes after them.", "substrate": {"formula": "MgWO4", "space_group": "P2/c", "lattice_lengths_A": [4.658, 5.651, 4.908], "face": "(110)", "cells_in_the_ending": 1, "outer_planes_before_relaxing": "O, O at 1.1 Å, MgWO₂ at 1.8 Å, MgWO₂ at 2.8 Å (the cut goes through a plane of O₂, and leaves it partly filled, with O)", "on_the_relaxed_bare_face": "each element's outermost atom lies at a depth of 0.0 Å for O, 1.5 Å for W and 2.1 Å for Mg", "hse06_gap_eV": 4.81, "r2scan_rvv10_gap_without_spin_orbit_coupling_eV": 3.78, "spin_orbit_coupling_included": true, "bare_ionisation_energy_eV": 9.54, "bare_electron_affinity_eV": 4.72}, "film": {"formula": "BaGeF6", "space_group": "R-3m", "lattice_lengths_A": [7.271, 7.271, 7.058], "face": "(01-12)", "cells_in_the_ending": 1, "outer_planes_before_relaxing": "F, F₂ at 1.1 Å, BaGe at 1.6 Å, F₂ at 2.2 Å (the cut goes through a plane of F₂, and leaves it partly filled, with F)", "on_the_relaxed_bare_face": "each element's outermost atom lies at a depth of 0.0 Å for F, 1.5 Å for Ge and 1.8 Å for Ba", "note": "The lattice lengths are the unstrained crystal's, and the bare levels the strained film's.", "hse06_gap_eV": 8.56, "r2scan_rvv10_gap_without_spin_orbit_coupling_eV": 7.0, "spin_orbit_coupling_included": true, "bare_ionisation_energy_eV": 10.55, "bare_electron_affinity_eV": 1.99}, "fit": "1 cell of BaGeF₆(01-12) on 1 of MgWO₄(110), with [01-1-1] along [001], in 35.9 Å² and 120 atoms; the film is strained by +2.0% and +0.7% in the plane and −0.8% along its normal", "values": {"valence_offset_eV": -2.05, "conduction_offset_eV": 1.7, "work_of_separation_J_per_m2": 1.32, "shortest_distance_across_A": 2.03, "interface_dipole_eV": -1.04, "alignment": "straddling (type I), with the lower conduction edge in MgWO₄ and the higher valence edge in MgWO₄"}, "standard_errors": {}, "definitions": {"valence_offset_eV": "The film's valence edge less the substrate's.", "conduction_offset_eV": "The film's conduction edge less the substrate's.", "work_of_separation_J_per_m2": "The energy to part the interface into two relaxed slabs, with the film still strained.", "shortest_distance_across_A": "The shortest distance between an atom of the substrate and one of the film.", "interface_dipole_eV": "How far joining raises the film's levels against the substrate's, from where a common vacuum level puts them."}, "search": ["the learned potential PET-MAD, with D3's dispersion, relaxed 32 placings of 2 pairs of endings, and has a work of separation of 1.32 J/m² for this one", "MgWO₄ ends, before relaxing and in one cell of its face, in O, O at 1.1 Å, MgWO₂ at 1.8 Å, MgWO₂ at 2.8 Å (the cut goes through a plane of O₂, and leaves it partly filled, with O)", "BaGeF₆ ends, before relaxing and in one cell of its face, in F, F₂ at 1.1 Å, BaGe at 1.6 Å, F₂ at 2.2 Å (the cut goes through a plane of F₂, and leaves it partly filled, with F)"], "other_endings": ["in the same DFT with MgWO₄ ending in MgWO₂, O₂ at 0.8 Å, O₂ at 2.0 Å, MgWO₂ at 2.7 Å, which ranks 0.39 J/m² behind: valence offset −2.32 eV, conduction offset +1.42 eV, dipole −0.16 eV and work of separation 0.84 J/m², with a bare ionisation energy of 8.39 eV for MgWO₄ and F–Mg nearest across (its joined cell's furthest atom, of O, moved 1.20 Å; less sure, for a rearranged joined cell)"], "bonding": "shortest distance across 2.03 Å (F–Mg, the film's atom first); contacts within 1.17 times their covalent radii and 0.7 Å of both atoms' shortest: F–Mg 5.6 per nm² at 2.03–2.15 Å, Ba–O 8.3 per nm² at 2.67–3.05 Å", "structure": {"cell_A": [[4.908, 0.0, 0.0], [-0.036, 7.323, 0.0], [0.0, 0.0, 56.0]], "symbols": "O O W Mg O O O O Mg W O O O O W Mg O O O O Mg W O O O O W Mg O O O O Mg W O O O O W Mg O O O O Mg W O O O O W Mg O O O O Mg W O O O O W Mg O O O O Mg W O O F F F Ba Ge F F F F F F Ba Ge F F F F F F Ba Ge F F F F F F Ba Ge F F F F F F Ba Ge F F F F F F Ba Ge F F F", "substrate_atoms": 72, "positions_from_the_learned_potential_A": [[0.7, 4.56, 7.48], [2.89, 3.34, 8.72], [1.38, 4.32, 9.02], [1.48, 0.68, 9.58], [2.06, 6.04, 9.37], [0.52, 2.42, 9.42], [4.71, 4.63, 10.2], [3.26, 1.08, 10.24], [3.68, 6.3, 10.61], [3.84, 2.81, 10.52], [2.33, 3.69, 11.12], [0.55, 7.3, 11.24], [4.56, 2.62, 12.17], [2.82, 6.27, 12.38], [1.27, 7.26, 12.89], [1.32, 3.54, 12.86], [2.06, 1.54, 13.07], [0.37, 5.35, 13.13], [4.67, 0.25, 13.92], [3.0, 4.04, 13.96], [3.75, 2.05, 14.14], [3.73, 5.66, 14.18], [2.18, 6.64, 14.69], [0.54, 2.99, 14.83], [4.47, 5.57, 15.82], [2.83, 1.92, 15.95], [1.28, 2.89, 16.46], [1.26, 6.5, 16.51], [2.02, 4.51, 16.69], [0.38, 0.99, 16.72], [4.64, 3.21, 17.52], [2.96, 7.0, 17.56], [3.72, 5.02, 17.73], [3.73, 1.3, 17.78], [2.18, 2.28, 18.29], [0.51, 5.95, 18.43], [4.47, 1.21, 19.41], [2.8, 4.88, 19.55], [1.24, 5.86, 20.06], [1.26, 2.14, 20.1], [2.02, 0.15, 20.28], [0.34, 3.95, 20.32], [4.6, 6.17, 21.11], [2.96, 2.64, 21.15], [3.72, 0.66, 21.33], [3.7, 4.26, 21.37], [2.15, 5.24, 21.88], [0.51, 1.59, 22.02], [4.43, 4.17, 23.01], [2.8, 0.52, 23.14], [1.24, 1.5, 23.65], [1.23, 5.1, 23.7], [1.98, 3.12, 23.87], [0.31, 6.91, 23.91], [4.61, 1.8, 24.71], [2.93, 5.62, 24.76], [3.67, 3.62, 24.94], [3.68, 7.22, 24.98], [2.15, 0.88, 25.46], [0.46, 4.57, 25.61], [4.36, 7.16, 26.64], [2.68, 3.49, 26.7], [1.15, 4.46, 27.27], [1.24, 0.81, 27.21], [1.82, 6.12, 27.55], [0.24, 2.53, 27.52], [4.48, 4.78, 28.26], [2.83, 1.21, 28.4], [3.52, 6.54, 28.55], [3.59, 2.85, 28.57], [2.04, 3.83, 29.02], [4.24, 2.85, 30.18], [4.85, 3.22, 48.52], [1.83, 1.87, 47.41], [1.82, 4.61, 47.43], [3.22, 6.9, 46.74], [0.73, 3.24, 46.97], [4.44, 4.49, 46.3], [4.46, 1.98, 46.28], [0.7, 6.89, 45.49], [1.44, 3.26, 45.29], [2.56, 5.67, 44.37], [2.57, 0.83, 44.38], [3.84, 3.25, 43.89], [1.37, 6.91, 43.8], [0.21, 0.82, 43.27], [0.21, 5.65, 43.26], [1.32, 3.24, 42.4], [2.08, 6.92, 42.16], [3.25, 2.02, 41.33], [3.23, 4.49, 41.34], [4.49, 6.91, 40.75], [2.05, 3.25, 40.75], [0.87, 4.48, 40.17], [0.88, 2.01, 40.17], [2.0, 6.9, 39.35], [2.79, 3.26, 39.1], [3.92, 5.69, 38.28], [3.94, 0.82, 38.29], [0.3, 3.25, 37.7], [2.73, 6.91, 37.7], [1.58, 0.81, 37.12], [1.56, 5.67, 37.11], [2.71, 3.24, 36.3], [3.47, 6.92, 36.05], [4.67, 2.09, 35.17], [4.51, 4.58, 35.25], [0.96, 6.92, 34.63], [3.42, 3.29, 34.65], [2.13, 4.45, 34.13], [2.37, 1.95, 34.05], [3.4, 6.61, 33.09], [4.11, 3.44, 33.0], [0.46, 5.81, 31.81], [0.29, 0.93, 32.28], [1.59, 3.31, 31.63], [4.1, 7.05, 31.49], [2.83, 0.89, 31.25], [3.1, 5.86, 30.52], [4.89, 0.05, 29.82]], "relaxed_positions_A": [[0.7, 4.56, 7.48], [2.89, 3.34, 8.72], [1.38, 4.32, 9.02], [1.48, 0.68, 9.58], [2.06, 6.04, 9.37], [0.52, 2.42, 9.42], [4.71, 4.63, 10.2], [3.26, 1.08, 10.24], [3.68, 6.3, 10.61], [3.84, 2.81, 10.52], [2.33, 3.69, 11.12], [0.55, 7.3, 11.24], [4.56, 2.62, 12.17], [2.82, 6.27, 12.38], [1.27, 7.26, 12.89], [1.32, 3.54, 12.86], [2.06, 1.54, 13.07], [0.37, 5.35, 13.13], [4.67, 0.25, 13.92], [3.0, 4.04, 13.96], [3.75, 2.05, 14.14], [3.73, 5.66, 14.18], [2.18, 6.64, 14.69], [0.54, 2.99, 14.83], [4.47, 5.57, 15.82], [2.83, 1.92, 15.95], [1.28, 2.89, 16.46], [1.26, 6.5, 16.51], [2.02, 4.51, 16.69], [0.38, 0.99, 16.72], [4.64, 3.21, 17.52], [2.96, 7.0, 17.56], [3.72, 5.02, 17.73], [3.73, 1.3, 17.78], [2.18, 2.28, 18.29], [0.51, 5.95, 18.43], [4.47, 1.21, 19.41], [2.8, 4.88, 19.55], [1.24, 5.86, 20.06], [1.26, 2.14, 20.1], [2.02, 0.15, 20.28], [0.34, 3.95, 20.32], [4.6, 6.17, 21.11], [2.96, 2.64, 21.15], [3.72, 0.66, 21.33], [3.7, 4.26, 21.37], [2.15, 5.24, 21.88], [0.51, 1.59, 22.02], [4.43, 4.17, 23.01], [2.8, 0.52, 23.14], [1.24, 1.5, 23.65], [1.23, 5.1, 23.7], [1.98, 3.12, 23.87], [0.31, 6.91, 23.91], [4.61, 1.81, 24.72], [2.92, 5.62, 24.76], [3.67, 3.62, 24.94], [3.68, 7.22, 24.98], [2.16, 0.88, 25.46], [0.45, 4.56, 25.62], [4.37, 7.16, 26.64], [2.68, 3.49, 26.71], [1.15, 4.45, 27.28], [1.24, 0.8, 27.21], [1.82, 6.11, 27.56], [0.25, 2.53, 27.53], [4.48, 4.77, 28.28], [2.84, 1.21, 28.41], [3.52, 6.53, 28.56], [3.59, 2.86, 28.59], [2.04, 3.82, 29.04], [4.25, 2.84, 30.2], [4.85, 3.22, 48.5], [1.84, 1.87, 47.4], [1.82, 4.61, 47.42], [3.22, 6.9, 46.73], [0.74, 3.24, 46.96], [4.44, 4.49, 46.29], [4.46, 1.98, 46.27], [0.7, 6.89, 45.48], [1.45, 3.26, 45.28], [2.56, 5.67, 44.36], [2.57, 0.83, 44.37], [3.85, 3.24, 43.87], [1.37, 6.9, 43.79], [0.22, 0.82, 43.26], [0.21, 5.65, 43.24], [1.32, 3.24, 42.39], [2.08, 6.92, 42.14], [3.25, 2.02, 41.32], [3.23, 4.48, 41.33], [4.49, 6.91, 40.74], [2.06, 3.25, 40.74], [0.87, 4.47, 40.16], [0.89, 2.01, 40.15], [2.0, 6.9, 39.34], [2.79, 3.26, 39.09], [3.93, 5.68, 38.26], [3.94, 0.82, 38.27], [0.3, 3.25, 37.69], [2.73, 6.91, 37.69], [1.58, 0.81, 37.11], [1.56, 5.67, 37.1], [2.71, 3.24, 36.28], [3.47, 6.92, 36.04], [4.67, 2.08, 35.17], [4.53, 4.57, 35.25], [0.97, 6.91, 34.6], [3.43, 3.28, 34.64], [2.15, 4.45, 34.12], [2.37, 1.95, 34.05], [3.41, 6.61, 33.11], [4.13, 3.43, 33.0], [0.47, 5.81, 31.84], [0.29, 0.93, 32.29], [1.6, 3.31, 31.63], [4.1, 7.04, 31.5], [2.84, 0.9, 31.27], [3.11, 5.85, 30.55], [4.9, 0.04, 29.84]], "largest_force_eV_per_A": 0.019}, "notes_on_the_results": {"warnings": ["MgWO₄'s bare levels, and so the dipole, are those of its partly filled plane, and may be far from a real surface's. So may the line-up, where the crystals hardly bond.", "In the slab of BaGeF₆, the elements' potentials have shifted from the bulk's by amounts that differ by 0.30 eV, and their mean places its edges.", "BaGeF₆'s bare levels, and so the dipole, are those of its partly filled plane, and may be far from a real surface's. So may the line-up, where the crystals hardly bond."]}, "run_times": ["structure search with the learned potential PET-MAD and D3 (120 atoms): 320 s on 16 vCPUs (Intel Xeon).", "r²SCAN+rVV10 potentials and edges of a bulk crystal in our DFT code, 2 runs (8 to 12 atoms): 5 s each on 16 vCPUs (AMD EPYC).", "HSE06 band edges of a bulk crystal in our DFT code, 2 runs (8 to 12 atoms): 10 to 13 s each on 16 vCPUs (AMD EPYC, Intel Xeon).", "r²SCAN+rVV10 relaxation of a slab in our DFT code, 5 runs (48 to 120 atoms): 42 to 552 s each on 16 vCPUs (Intel Xeon).", "r²SCAN+rVV10 single point of a slab in our DFT code, 5 runs (48 to 120 atoms): 41 to 224 s each on 16 vCPUs (AMD EPYC, Intel Xeon)."]}